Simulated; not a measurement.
{"formula": "Ba3Pt2ZrO9", "space_group": "P6_3/mmc", "property": "orbital make-up of the electronic states", "method": {"name": "r²SCAN, with Löwdin's projections of the states", "program": "our DFT code", "known_error": "In our tests on 61 crystals, our DFT code and VASP agreed within 0.05 eV on a centre and 1 point on a share nine times in ten, but another choice of orbitals often changes a share by 10 to 60% of itself, and typically moves a centre by 0.1 eV, or by 0.3 for an early metal's d and 0.7 for a metal's p."}, "notes": ["Our DFT code projects the states on free atoms' orbitals, made orthogonal by Löwdin's method, and our own script averages over energy, so counts and shares are approximate.", "A shell's centre is the mean energy of the middle 80% of its filled states, over all its element's atoms, and its marks are the means around their 10% and 90% points. Its count includes its share of the bonds, so a formally empty shell has one too.", "What a shell has below the lowest energy that is counted, as in the 2s bands of N, O and F, is left out, so its count can be short.", "Energies are from the valence-band top, and states are counted down to −12 eV, or −17 for Ba 5p. A shell may have gaps between its marks, so its centre is a mean and needn't be a level. Weight in a distant band can pull a mark far out, and the centre too.", "The shares of the highest filled and the lowest empty state are means over any states that are degenerate with them. Those within 0.3 eV can differ, since a flatter band nearby can outweigh that state.", "The rest of the states lies in shells that aren't named, such as most elements' outer s, or in no orbital, as between the atoms. Most metals' empty p shells aren't projected on, so their neighbours' counts and shares take in part of that weight.", "The empty d shell of Ba is projected on for the shares, and not for the counts.", "The d shell of Ba is wide enough to take in part of the neighbours' states, so its weight in the filled states can be too high.", "These states are calculated without spin–orbit coupling, which would split Ba 5p and Pt 5d.", "The remaining notes are on the crystal's structure and ground state.", "In our tests on compounds of Rh, Ir, Pd, Pt or Au with oxygen or a halogen, the gap in r²SCAN was typically 30 to 50% narrower than HSE06's, which may itself be too wide.", "With spin–orbit coupling a gap in r²SCAN is usually too narrow, so it needn't be nearer the real one than the gap without."], "caution": "The crystal's structure or ground state is in some doubt; see the notes after the results.", "values": {"filled_shells": {"Ba 5p": {"electrons_per_atom": 5.9, "centre_eV": -11.65, "lower_mark_eV": -11.9, "upper_mark_eV": -10.7}, "Pt 5d": {"electrons_per_atom": 7.6, "centre_eV": -3.97, "lower_mark_eV": -6.5, "upper_mark_eV": -0.4}, "Zr 4d": {"electrons_per_atom": 1.9, "centre_eV": -3.96, "lower_mark_eV": -6.7, "upper_mark_eV": -1.7}, "O 2p": {"electrons_per_atom": 5.1, "centre_eV": -3.17, "lower_mark_eV": -6.1, "upper_mark_eV": -0.9}}, "shares_within_0.3_eV_of_the_valence_band_top_percent": {"O 2p": 55, "Pt 5d": 40, "Ba 5d": 3, "the rest": 2}, "shares_within_0.3_eV_of_the_conduction_band_bottom_percent": {"Pt 5d": 46, "O 2p": 33, "Zr 4d": 6, "Ba 5d": 3, "the rest": 11}, "shares_of_the_highest_filled_state_percent": {"O 2p": 57, "Pt 5d": 39, "Ba 5d": 2, "the rest": 2}, "shares_of_the_lowest_empty_state_percent": {"Pt 5d": 46, "O 2p": 32, "Zr 4d": 9, "Ba 5d": 3, "the rest": 10}}, "structure": {"cell": {"a": 5.809, "c": 14.701}, "sites": [["Ba", "2b", 0, 0, 0.25], ["Ba", "4f", "1/3", "2/3", 0.0907], ["Pt", "4f", "1/3", "2/3", 0.6575], ["Zr", "2a", 0, 0, 0], ["O", "6h", 0.516, 0.032, 0.25], ["O", "12k", 0.1686, 0.3372, 0.5805]], "relaxed_in": "r²SCAN", "starting_structure": "a guess, made by putting other elements into another crystal's structure, and relaxing or resizing it with learned potentials"}, "ground_state": {"method": "r²SCAN", "program": "our DFT code", "energy_above_hull_meV_per_atom": 0, "magnetic_order": "none"}, "notes_on_the_results": {"notes": ["The highest energy at which Ba 5p holds most of the states is −11.34 eV, and the next band begins 4.35 eV above that.", "The remaining notes are on the crystal's structure and ground state.", "The ground state's band edges weren't searched for again with spin–orbit coupling, so its gap with that may be too wide."]}, "run_times": {"this_property": ["Our DFT code, r²SCAN single point with density of states, 2 runs (30 atoms, 75 k-points, 484-point k-mesh for the density of states): 22 to 32 s each on 16 vCPUs (AMD EPYC).", "Of these, the runs added for the analysis of the shells (methods run: r²SCAN) used 8.5 vCPU-minutes.", "Of these, the runs added for the analysis of the band edges (methods run: r²SCAN) used 5.9 vCPU-minutes.", "A calculation may also rest on runs that weren't added for it."]}}